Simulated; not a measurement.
{"material": "P4₂/mnm SnO₂(100) on P-3m1 Cs₂PtC₂(10-10)", "family": "junctions of semiconductors and insulators", "design": {"substrate": "Cs2PtC2", "film": "SnO2", "fit": 1}, "method": "One abrupt interface between two stoichiometric slabs in vacuum, at 0 K, with the film strained to the substrate. Indices are on the axes of each space group's standard setting. Each crystal was relaxed beforehand in r²SCAN+rVV10 in VASP. The learned potential PET-MAD ranked its faces and endings, and with D3 chose the arrangement, and but for magnetic metals and some other magnets set the film's thinning and inner displacements and each slab's far face, which DFT holds as they are. r²SCAN+rVV10 in our DFT code (PAW, 480 eV, dipole correction) relaxed up to 6 Å on each side of the interface, and the same atoms of each slab alone, for up to three pairs of endings. The values are those of the pair with the highest work of separation less the cost of its two cuts, which is the potential's less what the bare slabs gain in DFT. Band edges are those of the unstrained bulk crystals in HSE06, plus any spin–orbit shift from r²SCAN in VASP, lined up by the atoms' potentials in each slab's middle, and followed to the interface along any field there.", "check_against_measurements": {"summary": "The valence offsets were compared with published measurements on 103 pairs, whatever face was measured, and the conduction offsets on 40, many of them derived from measured gaps. They were 0.91 and 0.93 eV off (root mean square). Half of the valence offsets were within 0.38 eV, but 19 missed by over 1 eV, and the worst by 3.9 eV. Sorted afterwards, those with a face that is said to be made neutral by a partly filled plane, or with a warning of a field, did no better than predicting no change, and those with a gap of over 6 eV were about 1.2 eV off. The work and the dipole are unchecked. About a fifth of the library was added after this comparison: most of its magnets, ordered alloys and semimetals, every crystal of over 24 atoms, and those with Pr, Nd or a noble gas.", "properties": {"valence offset": {"bar": "missed, with a mean error in a change of 0.92 eV, against a bar of 0.35 and 1.76 for predicting no change", "least_change_taken_as_resolved": "0.95 eV"}, "conduction offset": {"bar": "missed, with a mean error in a change of 0.70 eV, against a bar of 0.35 and 1.42 for predicting no change", "least_change_taken_as_resolved": "0.95 eV"}}}, "warnings": ["Nothing tests how far the two crystals would react in time, or whether this interface could be grown. Other faces, endings or oxygen contents can give very different values."], "caution": "Some of these results are doubtful; see the notes after them.", "substrate": {"formula": "Cs2PtC2", "space_group": "P-3m1", "lattice_lengths_A": [5.638, 5.638, 5.199], "face": "(10-10)", "cells_in_the_ending": 1, "outer_planes_before_relaxing": "Cs, PtC₂ at 1.6 Å", "on_the_relaxed_bare_face": "each element's outermost atom lies at a depth of 0.0 Å for Cs, 1.5 Å for C and 1.5 Å for Pt", "hse06_gap_eV": 1.51, "r2scan_rvv10_gap_without_spin_orbit_coupling_eV": 1.31, "spin_orbit_coupling_included": true, "bare_ionisation_energy_eV": 1.82, "bare_electron_affinity_eV": 0.31}, "film": {"formula": "SnO2", "space_group": "P4_2/mnm", "lattice_lengths_A": [4.752, 4.752, 3.205], "face": "(100)", "cells_in_the_ending": 1, "outer_planes_before_relaxing": "O, Sn at 0.9 Å, O at 1.8 Å, O at 2.4 Å", "on_the_relaxed_bare_face": "each element's outermost atom lies at a depth of 0.0 Å for O and 1.0 Å for Sn", "note": "The lattice lengths are the unstrained crystal's, and the bare levels the strained film's.", "hse06_gap_eV": 2.85, "r2scan_rvv10_gap_without_spin_orbit_coupling_eV": 1.75, "spin_orbit_coupling_included": true, "bare_ionisation_energy_eV": 9.18, "bare_electron_affinity_eV": 6.33}, "fit": "6 cells of SnO₂(100) on 3 of Cs₂PtC₂(10-10), with [01-1] along [1-210], in 87.9 Å² and 219 atoms; the film is strained by +0.3% and −4.1% in the plane and +2.6% along its normal", "values": {"valence_offset_eV": -3.61, "conduction_offset_eV": -2.27, "work_of_separation_J_per_m2": 0.6, "shortest_distance_across_A": 2.96, "interface_dipole_eV": 3.75, "alignment": "a broken gap (type III), with the lower conduction edge in SnO₂ and the higher valence edge in Cs₂PtC₂"}, "standard_errors": {"valence_offset_eV": 0.2, "conduction_offset_eV": 0.2, "interface_dipole_eV": 0.2}, "definitions": {"valence_offset_eV": "The film's valence edge less the substrate's.", "conduction_offset_eV": "The film's conduction edge less the substrate's.", "work_of_separation_J_per_m2": "The energy to part the interface into two relaxed slabs, with the film still strained.", "shortest_distance_across_A": "The shortest distance between an atom of the substrate and one of the film.", "interface_dipole_eV": "How far joining raises the film's levels against the substrate's, from where a common vacuum level puts them.", "standard_errors": "Rough allowances for tied endings, a field in a slab, charge in r²SCAN's bands or a semimetal's gap on the k-mesh. They aren't statistical, and leave out the method's own error."}, "search": ["the learned potential PET-MAD, with D3's dispersion, relaxed 32 placings, and has a work of separation of 0.83 J/m² for this one", "Cs₂PtC₂ ends, before relaxing and in one cell of its face, in Cs, PtC₂ at 1.6 Å", "SnO₂ ends, before relaxing and in one cell of its face, in O, Sn at 0.9 Å, O at 1.8 Å, O at 2.4 Å"], "other_endings": [], "bonding": "shortest distance across 2.96 Å (O–Cs, the film's atom first); contacts within 1.17 times their covalent radii and 0.7 Å of both atoms' shortest: O–Cs 6.8 per nm² at 2.96–3.32 Å", "structure": {"cell_A": [[0.0, 5.638, 0.0], [-15.596, 0.0, 0.0], [0.0, 0.0, 60.48]], "symbols": "Cs Pt C C Cs Cs Pt C C Cs Cs Pt C C Cs Cs Pt C C Cs Cs Pt C C Cs Cs Pt C C Cs Cs Pt C C Cs Cs Pt C C Cs Cs Pt C C Cs Cs Pt C C Cs Cs Pt C C Cs Cs Pt C C Cs Cs Pt C C Cs Cs Pt C C Cs Cs Pt C C Cs O Sn O O Sn O O Sn O O Sn O O Sn O O Sn O O Sn O O Sn O O Sn O O Sn O O Sn O O Sn O O Sn O O Sn O O Sn O O Sn O O Sn O O Sn O O Sn O O Sn O O Sn O O Sn O O Sn O O Sn O O Sn O O Sn O O Sn O O Sn O O Sn O O Sn O O Sn O O Sn O O Sn O O Sn O O Sn O O Sn O O Sn O O Sn O O Sn O O Sn O O Sn O O Sn O O Sn O O Sn O O Sn O O Sn O O Sn O O Sn O", "substrate_atoms": 75, "positions_from_the_learned_potential_A": [[-6.79, 2.84, 7.85], [-10.11, 0.01, 9.42], [-6.88, 0.01, 9.45], [-8.14, 0.01, 9.43], [-8.97, 2.82, 11.1], [-6.64, 5.64, 12.67], [-10.4, 2.82, 14.3], [-7.16, 2.82, 14.3], [-8.43, 2.82, 14.3], [-8.96, 0.0, 15.92], [-6.64, 2.82, 17.55], [-10.4, 0.0, 19.18], [-7.16, 0.0, 19.18], [-8.43, 0.0, 19.18], [-8.96, 2.82, 20.81], [-6.64, 5.64, 22.43], [-10.4, 2.82, 24.06], [-7.16, 2.82, 24.06], [-8.43, 2.82, 24.06], [-8.95, 5.61, 25.75], [-6.65, 2.69, 27.42], [-10.33, 0.04, 28.95], [-7.1, 5.49, 28.9], [-8.37, 5.58, 28.92], [-8.8, 2.85, 31.01], [-1.59, 2.84, 7.85], [-4.91, 0.01, 9.42], [-1.68, 0.01, 9.45], [-2.94, 0.01, 9.43], [-3.77, 2.82, 11.1], [-1.44, 5.64, 12.67], [-5.2, 2.82, 14.3], [-1.96, 2.82, 14.3], [-3.23, 2.82, 14.3], [-3.76, 0.0, 15.92], [-1.44, 2.82, 17.55], [-5.2, 0.0, 19.18], [-1.96, 0.0, 19.18], [-3.23, 0.0, 19.18], [-3.76, 2.82, 20.81], [-1.44, 5.64, 22.43], [-5.2, 2.82, 24.06], [-1.96, 2.82, 24.06], [-3.23, 2.82, 24.06], [-3.71, 5.64, 25.7], [-1.38, 2.85, 27.4], [-5.14, 5.44, 28.83], [-1.9, 5.63, 28.87], [-3.17, 5.51, 28.84], [-3.83, 2.5, 30.75], [-11.99, 2.84, 7.85], [-15.31, 0.01, 9.42], [-12.07, 0.01, 9.45], [-13.34, 0.01, 9.43], [-14.16, 2.82, 11.1], [-11.84, 5.64, 12.67], [0.0, 2.82, 14.3], [-12.36, 2.82, 14.3], [-13.63, 2.82, 14.3], [-14.16, 0.0, 15.92], [-11.84, 2.82, 17.55], [0.0, 0.0, 19.18], [-12.36, 0.0, 19.18], [-13.63, 0.0, 19.18], [-14.16, 2.82, 20.81], [-11.84, 5.64, 22.43], [0.0, 2.82, 24.06], [-12.36, 2.82, 24.06], [-13.63, 2.82, 24.06], [-14.09, 0.02, 25.76], [-11.82, 2.9, 27.53], [-15.54, 0.12, 28.89], [-12.3, 0.12, 28.99], [-13.57, 0.17, 28.95], [-14.41, 3.29, 31.17], [-10.45, 0.29, 52.63], [-9.51, 1.74, 51.6], [-11.45, 1.71, 50.76], [-8.82, 0.71, 50.0], [-9.55, 4.61, 49.14], [-10.3, 2.9, 48.25], [-10.3, 0.09, 47.61], [-9.54, 1.79, 46.71], [-11.36, 1.59, 45.79], [-8.76, 0.65, 45.2], [-9.54, 4.61, 44.27], [-10.31, 2.92, 43.35], [-10.31, 0.1, 42.76], [-9.54, 1.79, 41.84], [-11.36, 1.59, 40.91], [-8.76, 0.65, 40.32], [-9.54, 4.61, 39.4], [-10.32, 2.93, 38.45], [-10.29, 0.08, 37.82], [-9.54, 1.79, 36.98], [-11.38, 1.61, 36.03], [-8.83, 0.78, 35.33], [-9.52, 4.6, 34.54], [-10.49, 3.19, 33.4], [-7.85, 2.17, 52.63], [-6.91, 3.62, 51.6], [-8.85, 3.59, 50.76], [-6.22, 2.59, 50.0], [-6.95, 0.85, 49.14], [-7.7, 4.78, 48.25], [-7.7, 1.97, 47.61], [-6.94, 3.67, 46.71], [-8.76, 3.47, 45.79], [-6.16, 2.53, 45.2], [-6.94, 0.85, 44.27], [-7.71, 4.8, 43.35], [-7.71, 1.98, 42.76], [-6.94, 3.67, 41.84], [-8.76, 3.47, 40.91], [-6.16, 2.53, 40.32], [-6.94, 0.85, 39.4], [-7.71, 4.81, 38.45], [-7.7, 1.96, 37.83], [-6.95, 3.67, 36.98], [-8.79, 3.51, 36.04], [-6.25, 2.63, 35.36], [-6.9, 0.81, 34.49], [-7.92, 5.08, 33.36], [-2.65, 0.29, 52.63], [-1.71, 1.74, 51.6], [-3.65, 1.71, 50.76], [-1.02, 0.71, 50.0], [-1.75, 4.61, 49.14], [-2.5, 2.9, 48.25], [-2.5, 0.09, 47.61], [-1.74, 1.79, 46.71], [-3.57, 1.59, 45.79], [-0.97, 0.65, 45.2], [-1.74, 4.61, 44.27], [-2.52, 2.92, 43.35], [-2.52, 0.1, 42.76], [-1.74, 1.79, 41.84], [-3.57, 1.59, 40.91], [-0.97, 0.65, 40.32], [-1.74, 4.61, 39.4], [-2.52, 2.92, 38.45], [-2.49, 0.08, 37.82], [-1.74, 1.78, 36.97], [-3.59, 1.62, 36.04], [-1.05, 0.77, 35.31], [-1.7, 4.57, 34.52], [-2.71, 3.2, 33.39], [-5.25, 4.05, 52.63], [-4.31, 5.5, 51.6], [-6.25, 5.47, 50.76], [-3.62, 4.47, 50.0], [-4.35, 2.73, 49.14], [-5.1, 1.02, 48.25], [-5.1, 3.85, 47.61], [-4.34, 5.55, 46.71], [-6.16, 5.35, 45.79], [-3.56, 4.41, 45.2], [-4.34, 2.73, 44.27], [-5.11, 1.04, 43.35], [-5.12, 3.86, 42.76], [-4.34, 5.55, 41.84], [-6.16, 5.35, 40.91], [-3.56, 4.41, 40.32], [-4.34, 2.73, 39.4], [-5.12, 1.05, 38.45], [-5.1, 3.84, 37.82], [-4.35, 5.55, 36.98], [-6.18, 5.37, 36.01], [-3.63, 4.54, 35.33], [-4.33, 2.72, 34.55], [-5.32, 1.41, 33.34], [-0.05, 2.17, 52.63], [-14.71, 3.62, 51.6], [-1.05, 3.59, 50.76], [-14.01, 2.59, 50.0], [-14.74, 0.85, 49.14], [-15.5, 4.78, 48.25], [-15.5, 1.97, 47.61], [-14.74, 3.67, 46.71], [-0.97, 3.47, 45.79], [-13.96, 2.53, 45.2], [-14.74, 0.85, 44.27], [-15.51, 4.8, 43.35], [-15.51, 1.98, 42.76], [-14.74, 3.67, 41.84], [-0.97, 3.47, 40.91], [-13.96, 2.53, 40.32], [-14.74, 0.85, 39.4], [-15.51, 4.8, 38.46], [-15.49, 1.95, 37.82], [-14.74, 3.66, 36.98], [-0.99, 3.5, 36.04], [-14.04, 2.64, 35.35], [-14.71, 0.81, 34.53], [-0.06, 5.02, 33.41], [-13.05, 4.05, 52.63], [-12.11, 5.5, 51.6], [-14.05, 5.47, 50.76], [-11.41, 4.47, 50.0], [-12.14, 2.73, 49.14], [-12.9, 1.02, 48.25], [-12.9, 3.85, 47.61], [-12.14, 5.55, 46.71], [-13.96, 5.35, 45.79], [-11.36, 4.41, 45.2], [-12.14, 2.73, 44.27], [-12.91, 1.04, 43.35], [-12.91, 3.86, 42.76], [-12.14, 5.55, 41.84], [-13.96, 5.35, 40.91], [-11.36, 4.41, 40.32], [-12.14, 2.73, 39.4], [-12.91, 1.05, 38.46], [-12.89, 3.83, 37.83], [-12.14, 5.54, 36.98], [-13.99, 5.38, 36.05], [-11.45, 4.53, 35.33], [-12.11, 2.69, 34.53], [-13.14, 1.38, 33.35]], "relaxed_positions_A": [[-6.79, 2.84, 7.85], [-10.11, 0.01, 9.42], [-6.88, 0.01, 9.45], [-8.14, 0.01, 9.43], [-8.97, 2.82, 11.1], [-6.64, 5.64, 12.67], [-10.4, 2.82, 14.3], [-7.16, 2.82, 14.3], [-8.43, 2.82, 14.3], [-8.96, 0.0, 15.92], [-6.64, 2.82, 17.55], [-10.4, 0.0, 19.18], [-7.16, 0.0, 19.18], [-8.43, 0.0, 19.18], [-8.96, 2.82, 20.81], [-6.64, 5.64, 22.43], [-10.4, 2.82, 24.06], [-7.16, 2.82, 24.06], [-8.43, 2.82, 24.06], [-8.98, 5.62, 25.7], [-6.68, 2.73, 27.36], [-10.35, 0.03, 28.96], [-7.12, 5.54, 28.93], [-8.39, 5.6, 28.94], [-8.72, 2.88, 30.98], [-1.59, 2.84, 7.85], [-4.91, 0.01, 9.42], [-1.68, 0.01, 9.45], [-2.94, 0.01, 9.43], [-3.77, 2.82, 11.1], [-1.44, 5.64, 12.67], [-5.2, 2.82, 14.3], [-1.96, 2.82, 14.3], [-3.23, 2.82, 14.3], [-3.76, 0.0, 15.92], [-1.44, 2.82, 17.55], [-5.2, 0.0, 19.18], [-1.96, 0.0, 19.18], [-3.23, 0.0, 19.18], [-3.76, 2.82, 20.81], [-1.44, 5.64, 22.43], [-5.2, 2.82, 24.06], [-1.96, 2.82, 24.06], [-3.23, 2.82, 24.06], [-3.74, 5.63, 25.67], [-1.42, 2.85, 27.36], [-5.16, 5.49, 28.88], [-1.92, 5.63, 28.92], [-3.19, 5.53, 28.88], [-3.8, 2.56, 30.73], [-11.99, 2.84, 7.85], [-15.31, 0.01, 9.42], [-12.07, 0.01, 9.45], [-13.34, 0.01, 9.43], [-14.16, 2.82, 11.1], [-11.84, 5.64, 12.67], [0.0, 2.82, 14.3], [-12.36, 2.82, 14.3], [-13.63, 2.82, 14.3], [-14.16, 0.0, 15.92], [-11.84, 2.82, 17.55], [0.0, 0.0, 19.18], [-12.36, 0.0, 19.18], [-13.63, 0.0, 19.18], [-14.16, 2.82, 20.81], [-11.84, 5.64, 22.43], [0.0, 2.82, 24.06], [-12.36, 2.82, 24.06], [-13.63, 2.82, 24.06], [-14.11, 0.02, 25.7], [-11.87, 2.87, 27.47], [-15.55, 0.1, 28.92], [-12.32, 0.09, 28.99], [-13.59, 0.14, 28.96], [-14.33, 3.22, 31.09], [-10.45, 0.3, 52.61], [-9.51, 1.75, 51.59], [-11.45, 1.72, 50.74], [-8.81, 0.72, 49.99], [-9.54, 4.62, 49.13], [-10.3, 2.91, 48.23], [-10.3, 0.1, 47.59], [-9.54, 1.79, 46.69], [-11.36, 1.6, 45.77], [-8.76, 0.66, 45.18], [-9.54, 4.61, 44.26], [-10.31, 2.93, 43.33], [-10.31, 0.11, 42.74], [-9.54, 1.79, 41.82], [-11.36, 1.6, 40.89], [-8.76, 0.66, 40.3], [-9.54, 4.61, 39.38], [-10.3, 2.92, 38.46], [-10.29, 0.09, 37.82], [-9.54, 1.8, 36.94], [-11.39, 1.64, 36.04], [-8.83, 0.79, 35.3], [-9.52, 4.6, 34.5], [-10.45, 3.15, 33.4], [-7.85, 2.18, 52.61], [-6.91, 3.63, 51.59], [-8.85, 3.6, 50.74], [-6.22, 2.6, 49.99], [-6.94, 0.86, 49.13], [-7.7, 4.79, 48.23], [-7.7, 1.97, 47.59], [-6.94, 3.67, 46.69], [-8.76, 3.48, 45.77], [-6.16, 2.54, 45.18], [-6.94, 0.85, 44.26], [-7.71, 4.8, 43.33], [-7.71, 1.99, 42.74], [-6.94, 3.67, 41.82], [-8.76, 3.48, 40.89], [-6.16, 2.54, 40.3], [-6.94, 0.85, 39.38], [-7.7, 4.8, 38.46], [-7.7, 1.97, 37.83], [-6.94, 3.68, 36.95], [-8.81, 3.54, 36.05], [-6.25, 2.63, 35.34], [-6.9, 0.8, 34.45], [-7.88, 5.01, 33.38], [-2.65, 0.3, 52.61], [-1.71, 1.75, 51.59], [-3.65, 1.72, 50.74], [-1.02, 0.72, 49.99], [-1.75, 4.62, 49.13], [-2.5, 2.91, 48.23], [-2.5, 0.1, 47.59], [-1.74, 1.79, 46.69], [-3.56, 1.6, 45.77], [-0.96, 0.66, 45.18], [-1.74, 4.61, 44.26], [-2.51, 2.93, 43.33], [-2.51, 0.11, 42.74], [-1.74, 1.79, 41.82], [-3.56, 1.6, 40.89], [-0.96, 0.66, 40.3], [-1.74, 4.61, 39.38], [-2.51, 2.92, 38.46], [-2.49, 0.09, 37.82], [-1.74, 1.79, 36.94], [-3.6, 1.65, 36.05], [-1.05, 0.78, 35.29], [-1.7, 4.57, 34.48], [-2.67, 3.14, 33.4], [-5.25, 4.06, 52.61], [-4.31, 5.51, 51.59], [-6.25, 5.48, 50.74], [-3.62, 4.48, 49.99], [-4.35, 2.74, 49.13], [-5.1, 1.03, 48.23], [-5.1, 3.85, 47.59], [-4.34, 5.55, 46.69], [-6.16, 5.36, 45.77], [-3.56, 4.42, 45.18], [-4.34, 2.73, 44.26], [-5.11, 1.05, 43.33], [-5.11, 3.87, 42.74], [-4.34, 5.55, 41.82], [-6.16, 5.36, 40.89], [-3.56, 4.42, 40.3], [-4.34, 2.73, 39.38], [-5.11, 1.04, 38.46], [-5.1, 3.85, 37.82], [-4.34, 5.56, 36.95], [-6.19, 5.39, 36.02], [-3.64, 4.55, 35.31], [-4.33, 2.72, 34.52], [-5.28, 1.36, 33.35], [-0.05, 2.18, 52.61], [-14.71, 3.63, 51.59], [-1.05, 3.6, 50.74], [-14.01, 2.6, 49.99], [-14.74, 0.86, 49.13], [-15.5, 4.79, 48.23], [-15.5, 1.97, 47.59], [-14.74, 3.67, 46.69], [-0.96, 3.48, 45.77], [-13.96, 2.54, 45.18], [-14.74, 0.85, 44.26], [-15.51, 4.8, 43.33], [-15.51, 1.99, 42.74], [-14.74, 3.67, 41.82], [-0.96, 3.48, 40.89], [-13.96, 2.54, 40.3], [-14.74, 0.85, 39.38], [-15.5, 4.8, 38.46], [-15.49, 1.96, 37.83], [-14.74, 3.67, 36.95], [-1.0, 3.52, 36.05], [-14.03, 2.64, 35.34], [-14.7, 0.81, 34.49], [-0.02, 4.97, 33.42], [-13.05, 4.06, 52.61], [-12.11, 5.51, 51.59], [-14.05, 5.48, 50.74], [-11.41, 4.48, 49.99], [-12.14, 2.74, 49.13], [-12.9, 1.03, 48.23], [-12.9, 3.85, 47.59], [-12.14, 5.55, 46.69], [-13.96, 5.36, 45.77], [-11.36, 4.42, 45.18], [-12.14, 2.73, 44.26], [-12.91, 1.05, 43.33], [-12.91, 3.87, 42.74], [-12.14, 5.55, 41.82], [-13.96, 5.36, 40.89], [-11.36, 4.42, 40.3], [-12.14, 2.73, 39.38], [-12.9, 1.04, 38.46], [-12.89, 3.85, 37.83], [-12.14, 5.55, 36.95], [-14.0, 5.4, 36.05], [-11.45, 4.54, 35.31], [-12.11, 2.69, 34.49], [-13.11, 1.34, 33.35]], "largest_force_eV_per_A": 0.025}, "notes_on_the_results": {"warnings": ["The slab of Cs₂PtC₂ carries a field, by which its levels are put 0.17 eV higher at the interface than in its middle. The values are less sure for that.", "The slab of SnO₂ carries a field, by which its levels are put 0.27 eV lower at the interface than in its middle. The values are less sure for that.", "In r²SCAN's narrower gaps the two crystals' bands overlap, so charge that passes between them may make the offsets too small."]}, "run_times": ["structure search with the learned potential PET-MAD and D3 (219 atoms): 544 s on 16 vCPUs (AMD EPYC).", "r²SCAN+rVV10 potentials and edges of a bulk crystal in our DFT code, 2 runs (5 to 6 atoms): 6 s each on 16 vCPUs (AMD EPYC, Intel Xeon).", "HSE06 band edges of a bulk crystal in our DFT code, 2 runs (5 to 6 atoms): 5 to 8 s each on 16 vCPUs (AMD EPYC).", "r²SCAN+rVV10 relaxation of a slab in our DFT code, 3 runs (75 to 219 atoms): 126 to 1,857 s each on 16 vCPUs (Intel Xeon).", "r²SCAN+rVV10 single point of a slab in our DFT code, 3 runs (75 to 219 atoms): 66 to 488 s each on 16 vCPUs (Intel Xeon)."]}